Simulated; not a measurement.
{"formula": "FrPaBr6", "space_group": "R-3m", "property": "Bader charges", "method": {"name": "r²SCAN+rVV10, with Bader's analysis of the density", "program": "our DFT code", "known_error": "In our tests on over 100 crystals, our DFT code's and VASP's mean charges of an element differed by 0.01 e in the median, and by about 0.3 e at most, in perchlorates, where our DFT code's match a calculation with all the electrons."}, "notes": ["A Bader charge is not an oxidation state: in a salt it's usually smaller, and in an alloy it also counts how the atoms share the space.", "Our own script averages the atoms' charges, and gives any maximum of the density on a bond between two like atoms of a non-metal or metalloid to those atoms.", "The values leave out spin–orbit coupling.", "The remaining notes are on the crystal's structure and ground state.", "Nearly all the compounds of Fr from which the hull is built are copies of like elements' compounds, so a missing competing phase is likelier than usual.", "Few compounds of Pa have been made, so a missing competing phase is likelier than usual.", "Where empty 5f levels set the gap, that in r²SCAN+rVV10 can be far narrower than a hybrid functional's, and we haven't tested it against measurement.", "With spin–orbit coupling a gap in r²SCAN+rVV10 is usually too narrow, so it needn't be nearer the real one than the gap without."], "structure": {"cell": {"a": 7.473, "c": 20.39}, "sites": [["Fr", "3a", 0, 0, 0], ["Pa", "3b", 0, 0, 0.5], ["Br", "18h", 0.1701, 0.8299, 0.4231]], "relaxed_in": "r²SCAN+rVV10", "starting_structure": "a guess, made by putting other elements into another crystal's structure, with its cell estimated from like compounds, by learned potentials and a fit to DFT's volumes"}, "values": {"mean_charges_e": {"Fr": 0.91, "Pa": 2.43, "Br": -0.56}, "mean_basin_volumes_Å3": {"Fr": 49.1, "Pa": 18.8, "Br": 40.9}}, "ground_state": {"method": "r²SCAN+rVV10", "program": "our DFT code", "energy_above_hull_meV_per_atom": 0, "magnetic_order": "none"}, "notes_on_the_results": {"notes": ["The basins leave out 5% of the cell, where the density is under 0.001 electrons per bohr³."]}, "run_times": {"this_property": ["Our DFT code, r²SCAN+rVV10 single point with Bader charges (8 atoms, 5×5×5 k-mesh): 22 s on 4 vCPUs (AMD EPYC)."]}}